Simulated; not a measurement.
{"formula": "Y2InSbO7", "space_group": "Imma", "property": "Bader charges", "method": {"name": "r²SCAN, with Bader's analysis of the density", "program": "our DFT code", "known_error": "In our tests on over 100 crystals, our DFT code's and VASP's mean charges of an element differed by 0.01 e in the median, and by about 0.3 e at most, in perchlorates, where our DFT code's match a calculation with all the electrons."}, "notes": ["Sites are numbered by element in the order of the structure's list, and are given only where an element's atoms differ by 0.05 e or more.", "A Bader charge is not an oxidation state: in a salt it's usually smaller, and in an alloy it also counts how the atoms share the space.", "Our own script averages the atoms' charges, and gives any maximum of the density on a bond between two like atoms of a non-metal or metalloid to those atoms.", "The values leave out spin–orbit coupling.", "The remaining notes are on the crystal's structure and ground state.", "The gap in r²SCAN is typically 20 to 30% too narrow, by our tests."], "values": {"mean_charges_e": {"Y": 2.28, "In": 1.98, "Sb": 3.08, "O": -1.38}, "charges_of_unlike_sites_e": {"O1": -1.46, "O2": -1.36, "O3": -1.37, "O4": -1.36}, "mean_basin_volumes_Å3": {"Y": 12.6, "In": 11.7, "Sb": 8.9, "O": 13.7}}, "structure": {"cell": {"a": 7.28, "b": 7.468, "c": 10.408}, "sites": [["Y", "4a", 0, 0, 0], ["Y", "4c", 0.25, 0.25, 0.25], ["In", "4d", 0.25, 0.25, 0.75], ["Sb", "4b", 0, 0, 0.5], ["O", "4e", 0, 0.25, 0.1298], ["O", "4e", 0, 0.25, 0.4342], ["O", "4e", 0, 0.25, 0.8564], ["O", "16j", 0.2011, 0.0229, 0.6252]], "relaxed_in": "r²SCAN", "starting_structure": "a guess, made by putting other elements into another crystal's structure, and relaxing or resizing it with learned potentials"}, "ground_state": {"method": "r²SCAN", "program": "our DFT code", "energy_above_hull_meV_per_atom": 0, "magnetic_order": "none"}, "run_times": {"this_property": ["Our DFT code, r²SCAN single point with Bader charges (22 atoms, 5×5×5 k-mesh): 26 s on 4 vCPUs (AMD EPYC)."]}}